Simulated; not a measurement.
{"series": "Ti in conducting borides, oxides and phosphides, between the sites", "what_changes": "the host", "about": "These values are gathered from the members' own records, and the series may have further members that aren't given here. A pair of members is compared in the methods that have both. The methods disagree on it if two put it in opposite orders, each by more than any stated margin, and it's otherwise too close to tell if one is within that margin. Signs are counted likewise. A percentage is null where the mean size is within the margin. Agreement between methods doesn't show that they're right.", "quantities": [{"quantity": "the solution energy from the guest's element, in eV", "methods_and_checks": [{"for": ["ZrB₂", "NbB₂", "MoP", "HfB₂", "TaB₂", "IrO₂"], "about": "Calculated in the DFT code at 0 K, at r²SCAN's structures, which began from a learned potential's search. The other methods are single points. These solution energies haven't been checked against measurements."}, {"for": ["RuO₂"], "about": "The other methods are single points. These solution energies haven't been checked against measurements."}], "members": [{"member": "ZrB₂", "note": "Its own record lists a doubt.", "r²SCAN": 10.96, "PBEsol": 11.02, "RPBE": 10.85, "optB86b-vdW": 10.81}, {"member": "NbB₂", "note": "In its lowest form the guest has taken a host atom's site, and pushed that atom out. Its own record lists a doubt.", "r²SCAN": 9.31, "PBEsol": 9.42, "RPBE": 9.08, "optB86b-vdW": 9.07}, {"member": "MoP", "r²SCAN": 5.58, "PBEsol": 5.54, "RPBE": 5.46, "optB86b-vdW": 5.51}, {"member": "RuO₂"}, {"member": "HfB₂", "note": "In its lowest form the guest has taken a host atom's site, and pushed that atom out. Its own record lists a doubt.", "r²SCAN": 12.42, "PBEsol": 12.38, "RPBE": 11.81, "optB86b-vdW": 12.01}, {"member": "TaB₂", "note": "In its lowest form the guest has taken a host atom's site, and pushed that atom out. Its own record lists a doubt.", "r²SCAN": 9.26, "PBEsol": 9.32, "RPBE": 8.84, "optB86b-vdW": 8.92}, {"member": "IrO₂", "r²SCAN": -2.17, "PBEsol": -1.51, "RPBE": -1.5, "optB86b-vdW": -1.72}]}, {"quantity": "the migration barrier as an interstitial, along the easiest direction, in eV", "methods_and_checks": [{"for": ["ZrB₂", "NbB₂", "MoP", "HfB₂", "TaB₂", "IrO₂"], "about": "Calculated in the DFT code at 0 K, at r²SCAN's structures, which began from a learned potential's search. The other methods are single points. Interstitials' barriers in compounds haven't been checked against measurements."}, {"for": ["RuO₂"], "about": "The other methods are single points. Interstitials' barriers in compounds haven't been checked against measurements."}], "members": [{"member": "ZrB₂", "note": "Its own record lists a doubt.", "r²SCAN": 0.92, "PBEsol": 0.7, "RPBE": 0.8, "optB86b-vdW": 0.77}, {"member": "NbB₂", "note": "In its lowest form the guest has taken a host atom's site, and pushed that atom out. Its own record lists a doubt.", "r²SCAN": 1.15, "PBEsol": 0.99, "RPBE": 1.2, "optB86b-vdW": 1.03}, {"member": "MoP", "r²SCAN": 0.69, "PBEsol": 0.73, "RPBE": 0.64, "optB86b-vdW": 0.7}, {"member": "RuO₂"}, {"member": "HfB₂", "note": "In its lowest form the guest has taken a host atom's site, and pushed that atom out. Its own record lists a doubt.", "r²SCAN": 0.83, "PBEsol": 0.62, "RPBE": 1.07, "optB86b-vdW": 0.82}, {"member": "TaB₂", "note": "In its lowest form the guest has taken a host atom's site, and pushed that atom out. Its own record lists a doubt.", "r²SCAN": 1.83, "PBEsol": 1.67, "RPBE": 1.83, "optB86b-vdW": 1.7}, {"member": "IrO₂", "note": "Its own record lists a doubt.", "r²SCAN": 0.08, "PBEsol": 0.11, "RPBE": 0.03, "optB86b-vdW": 0.11}]}]}